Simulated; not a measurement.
{"series": "Local modes of v_Al–H_i in zinc-blende AlAs, by charge", "what_changes": "the charge", "about": "These values are gathered from the members' own records, and the series may have further members that aren't given here. A pair of members is compared in the methods that have both. The methods disagree on it if two put it in opposite orders, each by more than any stated margin, and it's otherwise too close to tell if one is within that margin. Signs are counted likewise. A percentage is null where the mean size is within the margin. Agreement between methods doesn't show that they're right.", "quantities": [{"quantity": "the harmonic wavenumber of the highest local vibrational mode of the defect's light atoms and their neighbours, in cm⁻¹", "methods_and_checks": ["Plane-wave PAW DFT in VASP, by finite displacements, in cells of 64 to 224 sites. Each method relaxes the defect itself, on one fixed lattice. A mode counts as local only outside the host's phonon bands, so a defect with none may still vibrate faster than one whose mode lies in a gap between them. Another method's value is for the mode that is highest in r²SCAN, though it may not be that method's own highest. It's r²SCAN's value times their ratio, which may be from a smaller cell or fewer k-points. A small v is a vacancy. For modes of H, r²SCAN passed a check against 43 measured lines, mostly stretches, in Si, Ge, III–V and II–VI compounds and oxides. Taking the anharmonic fundamental where one is given, it was 3.3% off on average and 12% at worst, and its changes between defects in one host were 15% off, with the right sign in all 61 that were over 3%. Ten of those stretches have only a harmonic value, which was 5% too high on average. With the same anharmonic shifts, HSE06 was about 4% off (mostly too high), PBEsol 6% (mostly too low) and RPBE 3%."], "members": [{"member": "-2", "note": "In r²SCAN it lies 438% above the host's phonon bands. The light atom with the largest share is H (99%), which is nearest to As at 1.51 Å.", "r²SCAN": 2171.0, "HSE06": 2176.0, "PBEsol": 1992.0, "RPBE": 2076.0}, {"member": "0", "note": "In r²SCAN it lies 449% above the host's phonon bands. The light atom with the largest share is H (99%), which is nearest to As at 1.51 Å. Its spin is undecided.", "r²SCAN": 2218.0, "HSE06": 2226.0, "PBEsol": 2061.0, "RPBE": 2128.0}], "agreement": {"margin": 10.0, "all methods": {"on_each_member's_sign": {"agree": 2, "disagree": 0}, "on_each_pair's_order": {"agree": 1, "disagree": 0}}, "HSE06 against r²SCAN": {"on_each_member's_sign": {"agree": 2, "disagree": 0}, "on_each_pair's_order": {"agree": 1, "disagree": 0}, "mean_difference": 6.5, "mean_absolute_difference_as_percent_of_the_mean_size": 0.3, "mean_absolute_difference_in_changes_between_members_as_percent_of_their_mean_size": 6.4}, "PBEsol against r²SCAN": {"on_each_member's_sign": {"agree": 2, "disagree": 0}, "on_each_pair's_order": {"agree": 1, "disagree": 0}, "mean_difference": -168.0, "mean_absolute_difference_as_percent_of_the_mean_size": 7.7, "mean_absolute_difference_in_changes_between_members_as_percent_of_their_mean_size": 46.8}, "RPBE against r²SCAN": {"on_each_member's_sign": {"agree": 2, "disagree": 0}, "on_each_pair's_order": {"agree": 1, "disagree": 0}, "mean_difference": -92.5, "mean_absolute_difference_as_percent_of_the_mean_size": 4.2, "mean_absolute_difference_in_changes_between_members_as_percent_of_their_mean_size": 10.6}}}]}